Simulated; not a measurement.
{"series": "Wet etching by peracetic acid with HF, as an oxidant, with 3 further water molecules: Si–SiH₃, with H or F on the centre", "what_changes": "the number of F groups on the centre", "about": "These values are gathered from the members' own records, and the series may have further members that aren't given here. A pair of members is compared in the methods that have both. The methods disagree on it if two put it in opposite orders, each by more than any stated margin, and it's otherwise too close to tell if one is within that margin. Signs are counted likewise. A percentage is null where the mean size is within the margin. Agreement between methods doesn't show that they're right.", "quantities": [{"quantity": "the free-energy barrier at 25 °C, in kJ/mol, as the largest rise from the separate reactants, their complex or an intermediate", "methods_and_checks": ["Each cluster is a free molecule, whose name gives the bond that breaks after a dash, or as atoms 1 and 2 of its SMILES, and one step's rate isn't a film's etch rate. The functionals' values are def2-TZVPD single points by PySCF 2.15.1, in SMD water unless another continuum is named, on B3LYP-D4's structures, which a learned potential proposed, and with B3LYP-D4's vibrations. Any CCSD(T) is Psi4 1.11's DLPNO, with MP2's correction to the basis limit and ωB97M-V's solvation. The separate reactants are the cluster alone, and the etchant with its waters, each at 1 mol/L but for water, which is pure. Every method's barrier is along the path whose top is the lowest found by ωB97M-V, though it may start from a minimum beside that path, and every method's highest free energy is on that same path, which needn't be the lowest by the other methods. These calculations missed their check against measurements. ωB97M-V's barriers are 13 kJ/mol (17%) off on average for molecules in water, and order 49 of 53 clearly different pairs rightly, but its differences are about as far off as the measured ones are large. Against films' etch rates it's 27 kJ/mol (30%) off for Si, Ge and their compounds, and 44 (54%) too low for metals' oxides. It orders only 24 of 35 clear pairs of films rightly, and wrongly makes nitride faster than silica in dilute HF, and Ge slower than Si in H₂O₂.", "In our oxidations by peroxides, ωB97M-V is on average 14 kJ/mol (about 12% of the barrier) above CCSD(T) at 100 highest saddles whose O–O is over 1.7 Å, by up to 49, but on average level with it at 292 shorter ones. So a barrier with a long O–O is probably too high, and its choice between two mechanisms with unlike O–O lengths is unreliable.", "The products' complex is the lowest oxidised form that was found, which may lie further steps beyond the last saddle.", "The etchant's parts start together, and the cost of bringing them together from a dilute bath is left out."], "members": [{"member": "SiH₃–SiH₃", "note": "Oxidation in one step. Its zero leaves out the coming together of C₂H₄O₃ and HF from a dilute bath, whose free energy is +7 kJ/mol by ωB97M-V at 1 mol/L, from three waters round each.", "ωB97M-V": 120.9, "PBE0-D3(BJ)": 105.6, "r²SCAN-D4": 79.4, "LC-ωPBE-D3(BJ)": 135.1, "ωB97M-V in C-PCM": 127.8}, {"member": "SiH₂F–SiH₃", "note": "Oxidation in several steps. Its zero leaves out the coming together of C₂H₄O₃ and HF from a dilute bath, whose free energy is +7 kJ/mol by ωB97M-V at 1 mol/L, from three waters round each.", "ωB97M-V": 78.8, "PBE0-D3(BJ)": 62.7, "r²SCAN-D4": 32.4, "LC-ωPBE-D3(BJ)": 93.1, "ωB97M-V in C-PCM": 88.1}, {"member": "SiHF₂–SiH₃", "note": "Oxidation in several steps. Its zero leaves out the coming together of C₂H₄O₃ and HF from a dilute bath, whose free energy is +7 kJ/mol by ωB97M-V at 1 mol/L, from three waters round each.", "ωB97M-V": 55.5, "PBE0-D3(BJ)": 42.4, "r²SCAN-D4": 23.8, "LC-ωPBE-D3(BJ)": 70.9, "ωB97M-V in C-PCM": 64.8}, {"member": "SiF₃–SiH₃", "note": "Oxidation in several steps. Its zero leaves out the coming together of C₂H₄O₃ and HF from a dilute bath, whose free energy is +7 kJ/mol by ωB97M-V at 1 mol/L, from three waters round each.", "ωB97M-V": 50.8, "PBE0-D3(BJ)": 38.9, "r²SCAN-D4": 21.8, "LC-ωPBE-D3(BJ)": 67.1, "ωB97M-V in C-PCM": 60.1}], "agreement": {"margin": 4.0, "all methods": {"on_each_member's_sign": {"agree": 4, "disagree": 0}, "on_each_pair's_order": {"agree": 5, "disagree": 0, "too_close_to_tell": 1}}, "PBE0-D3(BJ) against ωB97M-V": {"on_each_member's_sign": {"agree": 4, "disagree": 0}, "on_each_pair's_order": {"agree": 5, "disagree": 0, "too_close_to_tell": 1}, "mean_difference": -14.1, "mean_absolute_difference_as_percent_of_the_mean_size": 18.4, "mean_absolute_difference_in_changes_between_members_as_percent_of_their_mean_size": 6.3}, "r²SCAN-D4 against ωB97M-V": {"on_each_member's_sign": {"agree": 4, "disagree": 0}, "on_each_pair's_order": {"agree": 5, "disagree": 0, "too_close_to_tell": 1}, "mean_difference": -37.1, "mean_absolute_difference_as_percent_of_the_mean_size": 48.6, "mean_absolute_difference_in_changes_between_members_as_percent_of_their_mean_size": 26.5}, "LC-ωPBE-D3(BJ) against ωB97M-V": {"on_each_member's_sign": {"agree": 4, "disagree": 0}, "on_each_pair's_order": {"agree": 5, "disagree": 0, "too_close_to_tell": 1}, "mean_difference": 15.0, "mean_absolute_difference_as_percent_of_the_mean_size": 19.7, "mean_absolute_difference_in_changes_between_members_as_percent_of_their_mean_size": 3.2}, "ωB97M-V in C-PCM against ωB97M-V": {"on_each_member's_sign": {"agree": 4, "disagree": 0}, "on_each_pair's_order": {"agree": 6, "disagree": 0}, "mean_difference": 8.7, "mean_absolute_difference_as_percent_of_the_mean_size": 11.4, "mean_absolute_difference_in_changes_between_members_as_percent_of_their_mean_size": 3.1}}}, {"quantity": "the path's highest free energy above the separate reactants at 25 °C, in kJ/mol", "methods_and_checks": ["Each cluster is a free molecule, whose name gives the bond that breaks after a dash, or as atoms 1 and 2 of its SMILES, and one step's rate isn't a film's etch rate. The functionals' values are def2-TZVPD single points by PySCF 2.15.1, in SMD water unless another continuum is named, on B3LYP-D4's structures, which a learned potential proposed, and with B3LYP-D4's vibrations. Any CCSD(T) is Psi4 1.11's DLPNO, with MP2's correction to the basis limit and ωB97M-V's solvation. The separate reactants are the cluster alone, and the etchant with its waters, each at 1 mol/L but for water, which is pure. Every method's barrier is along the path whose top is the lowest found by ωB97M-V, though it may start from a minimum beside that path, and every method's highest free energy is on that same path, which needn't be the lowest by the other methods. These calculations missed their check against measurements. ωB97M-V's barriers are 13 kJ/mol (17%) off on average for molecules in water, and order 49 of 53 clearly different pairs rightly, but its differences are about as far off as the measured ones are large. Against films' etch rates it's 27 kJ/mol (30%) off for Si, Ge and their compounds, and 44 (54%) too low for metals' oxides. It orders only 24 of 35 clear pairs of films rightly, and wrongly makes nitride faster than silica in dilute HF, and Ge slower than Si in H₂O₂.", "In our oxidations by peroxides, ωB97M-V is on average 14 kJ/mol (about 12% of the barrier) above CCSD(T) at 100 highest saddles whose O–O is over 1.7 Å, by up to 49, but on average level with it at 292 shorter ones. So a barrier with a long O–O is probably too high, and its choice between two mechanisms with unlike O–O lengths is unreliable.", "The products' complex is the lowest oxidised form that was found, which may lie further steps beyond the last saddle.", "The etchant's parts start together, and the cost of bringing them together from a dilute bath is left out."], "members": [{"member": "SiH₃–SiH₃", "ωB97M-V": 120.9, "PBE0-D3(BJ)": 105.6, "r²SCAN-D4": 79.4, "LC-ωPBE-D3(BJ)": 135.1, "ωB97M-V in C-PCM": 127.8}, {"member": "SiH₂F–SiH₃", "ωB97M-V": 78.8, "PBE0-D3(BJ)": 62.7, "r²SCAN-D4": 32.4, "LC-ωPBE-D3(BJ)": 93.1, "ωB97M-V in C-PCM": 88.1}, {"member": "SiHF₂–SiH₃", "ωB97M-V": 55.5, "PBE0-D3(BJ)": 42.4, "r²SCAN-D4": 23.8, "LC-ωPBE-D3(BJ)": 70.9, "ωB97M-V in C-PCM": 64.8}, {"member": "SiF₃–SiH₃", "ωB97M-V": 50.8, "PBE0-D3(BJ)": 38.9, "r²SCAN-D4": 21.6, "LC-ωPBE-D3(BJ)": 67.1, "ωB97M-V in C-PCM": 60.1}], "agreement": {"margin": 4.0, "all methods": {"on_each_member's_sign": {"agree": 4, "disagree": 0}, "on_each_pair's_order": {"agree": 5, "disagree": 0, "too_close_to_tell": 1}}, "PBE0-D3(BJ) against ωB97M-V": {"on_each_member's_sign": {"agree": 4, "disagree": 0}, "on_each_pair's_order": {"agree": 5, "disagree": 0, "too_close_to_tell": 1}, "mean_difference": -14.1, "mean_absolute_difference_as_percent_of_the_mean_size": 18.4, "mean_absolute_difference_in_changes_between_members_as_percent_of_their_mean_size": 6.3}, "r²SCAN-D4 against ωB97M-V": {"on_each_member's_sign": {"agree": 4, "disagree": 0}, "on_each_pair's_order": {"agree": 5, "disagree": 0, "too_close_to_tell": 1}, "mean_difference": -37.2, "mean_absolute_difference_as_percent_of_the_mean_size": 48.6, "mean_absolute_difference_in_changes_between_members_as_percent_of_their_mean_size": 26.3}, "LC-ωPBE-D3(BJ) against ωB97M-V": {"on_each_member's_sign": {"agree": 4, "disagree": 0}, "on_each_pair's_order": {"agree": 5, "disagree": 0, "too_close_to_tell": 1}, "mean_difference": 15.0, "mean_absolute_difference_as_percent_of_the_mean_size": 19.7, "mean_absolute_difference_in_changes_between_members_as_percent_of_their_mean_size": 3.2}, "ωB97M-V in C-PCM against ωB97M-V": {"on_each_member's_sign": {"agree": 4, "disagree": 0}, "on_each_pair's_order": {"agree": 6, "disagree": 0}, "mean_difference": 8.7, "mean_absolute_difference_as_percent_of_the_mean_size": 11.4, "mean_absolute_difference_in_changes_between_members_as_percent_of_their_mean_size": 3.1}}}]}